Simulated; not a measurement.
{"series": "Core-level shifts of the host's atoms around a guest on a site of N next to a vacancy of O in orthorhombic Si₂N₂O", "what_changes": "the guest and the charge, and with them at times the shape or the kind of site", "about": "These values are gathered from the members' own records, and the series may have further members that aren't given here. A pair of members is compared in the methods that have both. The methods disagree on it if two put it in opposite orders, each by more than any stated margin, and it's otherwise too close to tell if one is within that margin. Signs are counted likewise. A percentage is null where the mean size is within the margin. Agreement between methods doesn't show that they're right.", "quantities": [{"quantity": "the Si 2p shift of the defect's own Si, or else of the one whose bonds it changes most, or if our count of bonds finds none, of the one within 5.5 Å that has the largest initial-state shift, against its own site in the perfect crystal (or, if it's on none, the mean of the sites), in eV", "methods_and_checks": ["Each is a ΔSCF shift in VASP, with a whole core hole, on r²SCAN's structure in a cell of 160 sites, and is positive for a higher binding energy. A small v is a vacancy. This method missed its lab check: r²SCAN's shifts of hosts' atoms were a mean 56% off those measured for the same bonds at surfaces, at interfaces and in films, mostly too large at charged defects and too small at neutral ones, and its shifts of guests were 89% off. That of Si–H in silicon had the wrong sign, and no metal's line was checked. In our tests on a few gas molecules, the frozen core of this PAW file for Si made Si 2p shifts about 10% larger than all-electron ΔSCF's in PySCF with bonds to F or Cl, and about 20% with bonds to O."], "members": [{"member": "C_N–v_O(+1)", "note": "The Si is on or near a site of its own, 1.7 Å from the nearest part of the defect, and has 1 C at 1.67 Å and 2 N at 1.68 Å. Another Si's initial-state shift in r²SCAN is the other way, +1.45 eV against this one's -0.07.", "HSE06": -0.39}, {"member": "C_N–v_O(-1)", "note": "The Si is on or near a site of its own, 1.4 Å from the nearest part of the defect, and has 1 C at 1.76 Å and 2 N at 1.77 to 1.79 Å.", "r²SCAN": -2.1, "HSE06": -2.03, "PBEsol": -1.94}]}, {"quantity": "the N 1s shift of any N that is bonded to H, or else of the defect's own N, or else of the one whose bonds it changes most, or if our count of bonds finds none, of the one within 5.5 Å that has the largest initial-state shift, against its own site in the perfect crystal (or, if it's on none, the mean of the sites), in eV", "methods_and_checks": ["Each is a ΔSCF shift in VASP, with a whole core hole, on r²SCAN's structure in a cell of 160 sites, and is positive for a higher binding energy. A small v is a vacancy. This method missed its lab check: r²SCAN's shifts of hosts' atoms were a mean 56% off those measured for the same bonds at surfaces, at interfaces and in films, mostly too large at charged defects and too small at neutral ones, and its shifts of guests were 89% off. That of Si–H in silicon had the wrong sign, and no metal's line was checked."], "members": [{"member": "C_N–v_O(+1)", "note": "The N is on or near a site of its own, 2.7 Å from the nearest part of the defect, and has 3 Si at 1.65 to 1.77 Å. It was chosen for its initial-state shift.", "r²SCAN": 1.56, "HSE06": 1.58, "PBEsol": 1.48}, {"member": "C_N–v_O(-1)", "note": "The N is on or near a site of its own, 2.8 Å from the nearest part of the defect, and has 3 Si at 1.70 to 1.75 Å. It was chosen for its initial-state shift.", "r²SCAN": -0.96, "HSE06": -0.96, "PBEsol": -0.93}], "agreement": {"margin": 0.1, "all methods": {"on_each_member's_sign": {"agree": 2, "disagree": 0}, "on_each_pair's_order": {"agree": 1, "disagree": 0}}, "HSE06 against r²SCAN": {"on_each_member's_sign": {"agree": 2, "disagree": 0}, "on_each_pair's_order": {"agree": 1, "disagree": 0}, "mean_difference": 0.01, "mean_absolute_difference_as_percent_of_the_mean_size": 0.8, "mean_absolute_difference_in_changes_between_members_as_percent_of_their_mean_size": 0.8}, "PBEsol against r²SCAN": {"on_each_member's_sign": {"agree": 2, "disagree": 0}, "on_each_pair's_order": {"agree": 1, "disagree": 0}, "mean_difference": -0.025, "mean_absolute_difference_as_percent_of_the_mean_size": 4.4, "mean_absolute_difference_in_changes_between_members_as_percent_of_their_mean_size": 4.4}}}]}